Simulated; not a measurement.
{"material": "R-3m KErS₂(10-14) on P-4m2 AlInP₂(100) [zincblende (110)]", "family": "junctions of semiconductors and insulators", "design": {"substrate": "AlInP2", "film": "KErS2", "fit": 1}, "method": "One abrupt interface between two stoichiometric slabs in vacuum, at 0 K, with the film strained to the substrate. Indices are on the axes of each space group's standard setting. Each crystal was relaxed beforehand in r²SCAN+rVV10 in VASP. The learned potential PET-MAD ranked its faces and endings, and with D3 chose the arrangement, and but for magnetic metals and some other magnets set the film's thinning and inner displacements and each slab's far face, which DFT holds as they are. r²SCAN+rVV10 in our DFT code (PAW, 480 eV, dipole correction) relaxed up to 6 Å on each side of the interface, and the same atoms of each slab alone, for up to three pairs of endings. The values are those of the pair with the highest work of separation less the cost of its two cuts, which is the potential's less what the bare slabs gain in DFT. Band edges are those of the unstrained bulk crystals in HSE06, plus any spin–orbit shift from r²SCAN in VASP, lined up by the atoms' potentials in each slab's middle, and followed to the interface along any field there.", "check_against_measurements": {"summary": "The valence offsets were compared with published measurements on 103 pairs, whatever face was measured, and the conduction offsets on 40, many of them derived from measured gaps. They were 0.91 and 0.93 eV off (root mean square). Half of the valence offsets were within 0.38 eV, but 19 missed by over 1 eV, and the worst by 3.9 eV. Sorted afterwards, those with a face that is said to be made neutral by a partly filled plane, or with a warning of a field, did no better than predicting no change, and those with a gap of over 6 eV were about 1.2 eV off. The work and the dipole are unchecked. About a fifth of the library was added after this comparison: most of its magnets, ordered alloys and semimetals, every crystal of over 24 atoms, and those with Pr, Nd or a noble gas.", "properties": {"valence offset": {"bar": "missed, with a mean error in a change of 0.92 eV, against a bar of 0.35 and 1.76 for predicting no change", "least_change_taken_as_resolved": "0.95 eV"}, "conduction offset": {"bar": "missed, with a mean error in a change of 0.70 eV, against a bar of 0.35 and 1.42 for predicting no change", "least_change_taken_as_resolved": "0.95 eV"}}}, "known_limit": "Where our DFT code holds a lanthanide's 4f shell in the core, it uses pslibrary's PAW files with an added f projector. That projector was set by agreement with VASP, so a repeat in VASP isn't wholly independent.", "warnings": ["Under this face, AlInP₂'s ordered cell has planes with unlike shares of In and Al, where a random alloy's are alike. So its bare levels and the values belong to this ordering and ending, and needn't be the alloy's.", "The 4f electrons of Er are held in the core, as for a trivalent atom, by pslibrary's PAW files with an added f projector that was set by agreement with VASP.", "AlInP₂ is a small ordered cell, which stands for a crystal whose mixed atoms are usually disordered. Its gap and band edges may differ from a random one's by a few tenths of an eV.", "Nothing tests how far the two crystals would react in time, or whether this interface could be grown. Other faces, endings or oxygen contents can give very different values."], "caution": "Some of these results are doubtful; see the notes after them.", "substrate": {"formula": "AlInP2", "space_group": "P-4m2", "lattice_lengths_A": [4.0, 4.0, 5.688], "face": "(100)", "cells_in_the_ending": 1, "outer_planes_before_relaxing": "AlP, InP at 2.0 Å", "on_the_relaxed_bare_face": "each element's outermost atom lies at a depth of 0.0 Å for P, 0.7 Å for Al and 2.1 Å for In", "hse06_gap_eV": 2.19, "r2scan_rvv10_gap_without_spin_orbit_coupling_eV": 1.84, "spin_orbit_coupling_included": true, "bare_ionisation_energy_eV": 5.96, "bare_electron_affinity_eV": 3.77}, "film": {"formula": "KErS2", "space_group": "R-3m", "lattice_lengths_A": [3.98, 3.98, 21.797], "face": "(10-14)", "cells_in_the_ending": 1, "outer_planes_before_relaxing": "KErS, S at 0.4 Å, KErS at 3.0 Å", "on_the_relaxed_bare_face": "each element's outermost atom lies at a depth of 0.0 Å for K, 0.0 Å for S and 0.4 Å for Er", "note": "The lattice lengths are the unstrained crystal's, and the bare levels the strained film's.", "hse06_gap_eV": 3.2, "r2scan_rvv10_gap_without_spin_orbit_coupling_eV": 2.67, "spin_orbit_coupling_included": true, "bare_ionisation_energy_eV": 5.39, "bare_electron_affinity_eV": 2.19}, "fit": "2 cells of KErS₂(10-14) on 3 of AlInP₂(100), with [1-210] along [010], in 68.2 Å² and 116 atoms; the film is strained by +0.5% and −0.8% in the plane and +0.4% along its normal", "values": {"valence_offset_eV": -0.99, "conduction_offset_eV": 0.03, "work_of_separation_J_per_m2": 0.76, "shortest_distance_across_A": 2.35, "interface_dipole_eV": -1.56, "alignment": "between types I and II, as the two conduction edges are nearly level"}, "standard_errors": {}, "definitions": {"valence_offset_eV": "The film's valence edge less the substrate's.", "conduction_offset_eV": "The film's conduction edge less the substrate's.", "work_of_separation_J_per_m2": "The energy to part the interface into two relaxed slabs, with the film still strained.", "shortest_distance_across_A": "The shortest distance between an atom of the substrate and one of the film.", "interface_dipole_eV": "How far joining raises the film's levels against the substrate's, from where a common vacuum level puts them."}, "search": ["the learned potential PET-MAD, with D3's dispersion, relaxed 32 placings of 2 pairs of endings, and has a work of separation of 0.74 J/m² for this one", "AlInP₂ ends, before relaxing and in one cell of its face, in AlP, InP at 2.0 Å", "KErS₂ ends, before relaxing and in one cell of its face, in KErS, S at 0.4 Å, KErS at 3.0 Å", "AlInP₂'s indices are on its ordered cell's axes, and its (100) is the (110) face of its parent zincblende", "the potential has no spin, and was given Y in place of Er"], "other_endings": ["in the same DFT with AlInP₂ ending in InP, AlP at 2.0 Å, which ranks 0.08 J/m² behind: valence offset −1.02 eV, conduction offset −0.01 eV, dipole −1.41 eV and work of separation 0.68 J/m², with a bare ionisation energy of 5.78 eV for AlInP₂ and S–In nearest across (its joined cell's furthest atom, of In, moved 0.54 Å)"], "bonding": "shortest distance across 2.35 Å (S–Al, the film's atom first); contacts within 1.17 times their covalent radii and 0.7 Å of both atoms' shortest: S–Al 2.9 per nm² at 2.35–2.39 Å, Er–P 2.9 per nm² at 2.81–2.82 Å, K–P 2.9 per nm² at 2.95–3.33 Å, K–In 1.5 per nm² at 3.99 Å", "structure": {"cell_A": [[4.0, 0.0, 0.0], [0.0, 17.064, 0.0], [0.0, 0.0, 53.76]], "symbols": "In P Al P In P Al P In P Al P In P Al P In P Al P In P Al P In P Al P In P Al P In P Al P In P Al P In P Al P In P Al P In P Al P In P Al P In P Al P S K Er S S K Er S S K Er S S K Er S S K Er S S K Er S S K Er S S K Er S S K Er S S K Er S S K Er S S K Er S S K Er S S K Er S", "substrate_atoms": 60, "positions_from_the_learned_potential_A": [[3.99, 16.64, 8.04], [1.99, 3.94, 7.46], [2.0, 2.82, 9.54], [4.0, 1.53, 9.59], [0.0, 17.05, 11.63], [2.0, 4.11, 11.59], [2.0, 2.84, 13.6], [0.0, 1.55, 13.6], [0.0, 0.0, 15.6], [2.0, 4.14, 15.6], [2.0, 2.84, 17.6], [0.0, 1.55, 17.6], [0.0, 0.0, 19.6], [2.0, 4.14, 19.6], [2.0, 2.94, 21.71], [4.0, 1.65, 21.56], [4.0, 17.04, 23.42], [2.0, 4.06, 23.92], [2.0, 2.28, 25.71], [4.0, 1.06, 25.63], [3.99, 5.27, 8.04], [1.99, 9.63, 7.46], [2.0, 8.51, 9.54], [4.0, 7.22, 9.59], [0.0, 5.67, 11.63], [2.0, 9.79, 11.59], [2.0, 8.53, 13.6], [0.0, 7.24, 13.6], [0.0, 5.69, 15.6], [2.0, 9.83, 15.6], [2.0, 8.53, 17.6], [0.0, 7.24, 17.6], [0.0, 5.69, 19.6], [2.0, 9.83, 19.6], [2.0, 8.48, 21.6], [0.0, 7.15, 21.7], [0.0, 5.69, 23.84], [1.99, 9.9, 23.52], [2.0, 8.72, 25.55], [4.0, 7.42, 25.74], [3.99, 10.95, 8.04], [1.99, 15.31, 7.46], [2.0, 14.2, 9.54], [4.0, 12.9, 9.59], [0.0, 11.36, 11.63], [2.0, 15.48, 11.59], [2.0, 14.22, 13.6], [0.0, 12.93, 13.6], [0.0, 11.38, 15.6], [2.0, 15.51, 15.6], [2.0, 14.22, 17.6], [0.0, 12.93, 17.6], [0.0, 11.38, 19.6], [2.0, 15.51, 19.6], [2.0, 14.14, 21.47], [4.0, 12.9, 21.57], [4.0, 11.4, 23.61], [2.0, 15.56, 23.31], [1.99, 14.01, 25.0], [3.99, 12.99, 25.6], [2.01, 13.1, 46.3], [0.01, 10.66, 46.3], [0.0, 6.3, 45.91], [2.01, 8.21, 45.94], [0.0, 6.41, 43.27], [2.01, 12.53, 43.19], [2.0, 8.32, 43.19], [0.01, 10.17, 43.0], [2.0, 8.25, 40.42], [0.01, 5.89, 40.22], [0.0, 10.16, 40.22], [2.01, 12.06, 40.01], [0.0, 10.08, 37.5], [2.0, 7.72, 37.29], [2.0, 11.99, 37.29], [0.01, 5.36, 37.08], [2.0, 11.91, 34.58], [0.01, 9.55, 34.37], [0.0, 5.28, 34.37], [2.01, 7.18, 34.16], [0.0, 5.24, 31.67], [2.01, 11.32, 31.49], [2.0, 7.07, 31.44], [0.0, 9.0, 31.08], [2.0, 6.72, 28.83], [0.0, 4.74, 27.69], [4.0, 8.46, 28.36], [2.0, 10.13, 27.43], [2.01, 4.56, 46.3], [0.01, 2.12, 46.3], [0.0, 14.83, 45.91], [2.01, 16.74, 45.94], [0.0, 14.94, 43.27], [2.01, 4.0, 43.19], [2.0, 16.85, 43.19], [0.01, 1.63, 43.0], [2.0, 16.78, 40.42], [0.01, 14.42, 40.22], [0.0, 1.63, 40.22], [2.01, 3.53, 40.01], [0.0, 1.55, 37.5], [2.0, 16.25, 37.29], [2.0, 3.45, 37.29], [0.01, 13.89, 37.08], [2.0, 3.38, 34.58], [0.01, 1.02, 34.37], [0.0, 13.81, 34.37], [2.01, 15.72, 34.16], [0.01, 13.76, 31.59], [2.01, 2.95, 31.27], [2.01, 15.67, 31.37], [0.01, 0.48, 31.14], [2.01, 15.61, 28.58], [0.05, 12.97, 28.56], [0.01, 0.4, 28.38], [2.0, 2.4, 28.09]], "relaxed_positions_A": [[3.99, 16.64, 8.04], [1.99, 3.94, 7.46], [2.0, 2.82, 9.54], [4.0, 1.53, 9.59], [0.0, 17.05, 11.63], [2.0, 4.11, 11.59], [2.0, 2.84, 13.6], [0.0, 1.55, 13.6], [0.0, 0.0, 15.6], [2.0, 4.14, 15.6], [2.0, 2.84, 17.6], [0.0, 1.55, 17.6], [0.0, 0.0, 19.6], [2.0, 4.14, 19.6], [2.0, 2.94, 21.71], [4.0, 1.64, 21.57], [4.0, 17.04, 23.43], [2.0, 4.04, 23.93], [2.0, 2.26, 25.73], [4.0, 1.05, 25.65], [3.99, 5.27, 8.04], [1.99, 9.63, 7.46], [2.0, 8.51, 9.54], [4.0, 7.22, 9.59], [0.0, 5.67, 11.63], [2.0, 9.79, 11.59], [2.0, 8.53, 13.6], [0.0, 7.24, 13.6], [0.0, 5.69, 15.6], [2.0, 9.83, 15.6], [2.0, 8.53, 17.6], [0.0, 7.24, 17.6], [0.0, 5.69, 19.6], [2.0, 9.83, 19.6], [2.0, 8.49, 21.62], [-0.0, 7.15, 21.71], [0.0, 5.68, 23.86], [2.0, 9.9, 23.55], [2.0, 8.7, 25.59], [4.0, 7.41, 25.76], [3.99, 10.95, 8.04], [1.99, 15.31, 7.46], [2.0, 14.2, 9.54], [4.0, 12.9, 9.59], [0.0, 11.36, 11.63], [2.0, 15.48, 11.59], [2.0, 14.22, 13.6], [0.0, 12.93, 13.6], [0.0, 11.38, 15.6], [2.0, 15.51, 15.6], [2.0, 14.22, 17.6], [0.0, 12.93, 17.6], [0.0, 11.38, 19.6], [2.0, 15.51, 19.6], [2.0, 14.14, 21.48], [4.0, 12.89, 21.58], [4.0, 11.4, 23.63], [2.0, 15.56, 23.33], [1.99, 14.03, 25.04], [3.99, 13.0, 25.62], [2.01, 13.13, 46.23], [0.01, 10.69, 46.23], [0.0, 6.33, 45.84], [2.01, 8.25, 45.87], [0.0, 6.44, 43.2], [2.01, 12.56, 43.11], [2.0, 8.35, 43.12], [0.01, 10.2, 42.92], [2.0, 8.29, 40.35], [0.0, 5.93, 40.14], [0.0, 10.19, 40.14], [2.0, 12.09, 39.94], [0.0, 10.12, 37.43], [2.0, 7.75, 37.22], [2.0, 12.02, 37.22], [0.01, 5.39, 37.01], [2.0, 11.94, 34.5], [0.0, 9.58, 34.29], [0.0, 5.32, 34.29], [2.0, 7.22, 34.09], [0.0, 5.27, 31.64], [2.0, 11.33, 31.42], [2.0, 7.08, 31.41], [0.0, 8.98, 31.05], [2.0, 6.73, 28.83], [0.0, 4.73, 27.74], [4.0, 8.45, 28.38], [2.0, 10.09, 27.48], [2.01, 4.6, 46.23], [0.01, 2.16, 46.23], [0.0, 14.87, 45.84], [2.01, 16.78, 45.87], [0.0, 14.98, 43.2], [2.01, 4.03, 43.11], [2.0, 16.89, 43.12], [0.01, 1.67, 42.92], [2.0, 16.82, 40.35], [0.0, 14.46, 40.14], [0.0, 1.66, 40.14], [2.0, 3.56, 39.94], [0.0, 1.58, 37.43], [2.0, 16.29, 37.22], [2.0, 3.49, 37.22], [0.01, 13.92, 37.01], [2.0, 3.41, 34.5], [0.0, 1.05, 34.29], [0.0, 13.85, 34.29], [2.0, 15.75, 34.09], [0.01, 13.81, 31.56], [2.0, 2.96, 31.24], [2.01, 15.69, 31.33], [0.01, 0.47, 31.1], [2.01, 15.64, 28.57], [0.04, 12.98, 28.57], [0.01, 0.39, 28.38], [2.0, 2.37, 28.11]], "largest_force_eV_per_A": 0.011}, "notes_on_the_results": {"warnings": ["In the slab of KErS₂, the elements' potentials have shifted from the bulk's by amounts that differ by 0.43 eV, and their mean places its edges.", "The crystals have begun to react or mix, and the values include that. These atoms have lost at least half of their shortest bonds to their own crystal, and are bonded to the other: 1 S of KErS₂ (from K to Al)."]}, "run_times": ["structure search with the learned potential PET-MAD and D3 (116 atoms): 214 s on 16 vCPUs (Intel Xeon).", "r²SCAN+rVV10 potentials and edges of a bulk crystal in our DFT code, 2 runs (4 atoms): 4 to 5 s each on 16 vCPUs (AMD EPYC).", "HSE06 band edges of a bulk crystal in our DFT code (4 atoms): 7 s on 16 vCPUs (AMD EPYC).", "HSE06 band edges of a bulk crystal in our DFT code (4 atoms): 20 s on 16 vCPUs (AMD EPYC).", "r²SCAN+rVV10 relaxation of a slab in our DFT code, 5 runs (56 to 116 atoms): 64 to 475 s each on 16 vCPUs (AMD EPYC, Intel Xeon).", "r²SCAN+rVV10 single point of a slab in our DFT code, 5 runs (56 to 116 atoms): 22 to 186 s each on 16 vCPUs (AMD EPYC, Intel Xeon)."]}